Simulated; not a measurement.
{"series": "Diffusion of Zn along grain boundaries of Ir (fcc)", "what_changes": "the boundary", "about": "These values are gathered from the members' own records, and the series may have further members that aren't given here. A pair of members is compared in the methods that have both. The methods disagree on it if two put it in opposite orders, each by more than any stated margin, and it's otherwise too close to tell if one is within that margin. Signs are counted likewise. A percentage is null where the mean size is within the margin. Agreement between methods doesn't show that they're right.", "quantities": [{"quantity": "activation energy in the easiest direction, in eV", "methods_and_checks": ["r²SCAN forms and saddles in the DFT code, from a learned potential's search, with the other methods as single points on those structures, scaled to their own lattices. They're at 0 K, with one defect in a small periodic cell. Each activation energy counts from the lowest state in its own cell, so a boundary that binds the mover can have a higher one than the crystal and still carry more. H, B, C, N and O were made to travel only as interstitials. This sort missed its lab check, of activation energies in metals. Differences between guests in one metal were off by 0.41 eV, or 148% of their measured size. Differences between metals' self-diffusion were off by 0.50 eV, or 54% of their measured size. Most guests' measurements are of the triple product, which includes segregation, and were compared with the route's top over the guest in the perfect crystal. The median of three of our higher-energy boundaries stood for a polycrystal. Each was taken in its easiest direction, though a real polycrystal needs the harder ones too."], "members": [{"member": "Σ3 (111)[1-10] symmetric tilt boundary", "r²SCAN": 3.53, "PBEsol": 3.86, "RPBE": 3.31}, {"member": "Σ11 (113)[1-10] symmetric tilt boundary", "r²SCAN": 2.7, "PBEsol": 2.9, "RPBE": 2.49}, {"member": "Σ3 (112)[1-10] symmetric tilt boundary", "r²SCAN": 2.94, "PBEsol": 3.15, "RPBE": 2.68}, {"member": "Σ9 (221)[1-10] symmetric tilt boundary", "r²SCAN": 2.47, "PBEsol": 2.54, "RPBE": 2.4}, {"member": "Σ5 (001) twist boundary", "r²SCAN": 2.44, "PBEsol": 2.52, "RPBE": 2.28}, {"member": "Σ7 (321)[-111] symmetric tilt boundary", "r²SCAN": 2.53, "PBEsol": 2.6, "RPBE": 2.27}, {"member": "Σ9 (114)[1-10] symmetric tilt boundary", "r²SCAN": 2.54, "PBEsol": 2.75, "RPBE": 2.36}, {"member": "Σ5 (210)[001] symmetric tilt boundary", "r²SCAN": 2.54, "PBEsol": 2.62, "RPBE": 2.4}, {"member": "Σ5 (310)[001] symmetric tilt boundary", "r²SCAN": 2.13, "PBEsol": 2.15, "RPBE": 2.01}], "agreement": {"margin": 0.05, "all methods": {"on_each_member's_sign": {"agree": 9, "disagree": 0}, "on_each_pair's_order": {"agree": 28, "disagree": 1, "too_close_to_tell": 7}}, "PBEsol against r²SCAN": {"on_each_member's_sign": {"agree": 9, "disagree": 0}, "on_each_pair's_order": {"agree": 32, "disagree": 0, "too_close_to_tell": 4}, "mean_difference": 0.141, "mean_absolute_difference_as_percent_of_the_mean_size": 5.3, "mean_absolute_difference_in_changes_between_members_as_percent_of_their_mean_size": 27.2}, "RPBE against r²SCAN": {"on_each_member's_sign": {"agree": 9, "disagree": 0}, "on_each_pair's_order": {"agree": 28, "disagree": 1, "too_close_to_tell": 7}, "mean_difference": -0.18, "mean_absolute_difference_as_percent_of_the_mean_size": 6.8, "mean_absolute_difference_in_changes_between_members_as_percent_of_their_mean_size": 18.4}}}, {"quantity": "segregation energy of the lowest state, in eV (negative where it's bound)", "methods_and_checks": ["r²SCAN forms and saddles in the DFT code, from a learned potential's search, with the other methods as single points on those structures, scaled to their own lattices. They're at 0 K, with one defect in a small periodic cell. Each activation energy counts from the lowest state in its own cell, so a boundary that binds the mover can have a higher one than the crystal and still carry more. H, B, C, N and O were made to travel only as interstitials. This sort missed its lab check, of activation energies in metals. Differences between guests in one metal were off by 0.41 eV, or 148% of their measured size. Differences between metals' self-diffusion were off by 0.50 eV, or 54% of their measured size. Most guests' measurements are of the triple product, which includes segregation, and were compared with the route's top over the guest in the perfect crystal. The median of three of our higher-energy boundaries stood for a polycrystal. Each was taken in its easiest direction, though a real polycrystal needs the harder ones too."], "members": [{"member": "Σ3 (111)[1-10] symmetric tilt boundary", "r²SCAN": -0.2, "PBEsol": -0.21, "RPBE": -0.19}, {"member": "Σ11 (113)[1-10] symmetric tilt boundary", "r²SCAN": -0.24, "PBEsol": -0.26, "RPBE": -0.23}, {"member": "Σ3 (112)[1-10] symmetric tilt boundary", "r²SCAN": -0.16, "PBEsol": -0.15, "RPBE": -0.14}, {"member": "Σ9 (221)[1-10] symmetric tilt boundary", "r²SCAN": -0.16, "PBEsol": -0.2, "RPBE": -0.18}, {"member": "Σ5 (001) twist boundary", "r²SCAN": -0.33, "PBEsol": -0.35, "RPBE": -0.37}, {"member": "Σ7 (321)[-111] symmetric tilt boundary", "r²SCAN": -0.13, "PBEsol": -0.2, "RPBE": -0.17}, {"member": "Σ9 (114)[1-10] symmetric tilt boundary", "r²SCAN": -0.47, "PBEsol": -0.53, "RPBE": -0.47}, {"member": "Σ5 (210)[001] symmetric tilt boundary", "r²SCAN": -0.37, "PBEsol": -0.44, "RPBE": -0.35}, {"member": "Σ5 (310)[001] symmetric tilt boundary", "r²SCAN": -0.31, "PBEsol": -0.36, "RPBE": -0.38}], "agreement": {"margin": 0.05, "all methods": {"on_each_member's_sign": {"agree": 9, "disagree": 0}, "on_each_pair's_order": {"agree": 25, "disagree": 0, "too_close_to_tell": 11}}, "PBEsol against r²SCAN": {"on_each_member's_sign": {"agree": 9, "disagree": 0}, "on_each_pair's_order": {"agree": 27, "disagree": 0, "too_close_to_tell": 9}, "mean_difference": -0.0367, "mean_absolute_difference_as_percent_of_the_mean_size": 14.8, "mean_absolute_difference_in_changes_between_members_as_percent_of_their_mean_size": 25.0}, "RPBE against r²SCAN": {"on_each_member's_sign": {"agree": 9, "disagree": 0}, "on_each_pair's_order": {"agree": 25, "disagree": 0, "too_close_to_tell": 11}, "mean_difference": -0.0122, "mean_absolute_difference_as_percent_of_the_mean_size": 9.7, "mean_absolute_difference_in_changes_between_members_as_percent_of_their_mean_size": 27.5}}}, {"quantity": "activation energy in the easiest direction less the perfect crystal's, in eV", "methods_and_checks": ["r²SCAN forms and saddles in the DFT code, from a learned potential's search, with the other methods as single points on those structures, scaled to their own lattices. They're at 0 K, with one defect in a small periodic cell. Each activation energy counts from the lowest state in its own cell, so a boundary that binds the mover can have a higher one than the crystal and still carry more. H, B, C, N and O were made to travel only as interstitials. This sort missed its lab check, of activation energies in metals. Differences between guests in one metal were off by 0.41 eV, or 148% of their measured size. Differences between metals' self-diffusion were off by 0.50 eV, or 54% of their measured size. Most guests' measurements are of the triple product, which includes segregation, and were compared with the route's top over the guest in the perfect crystal. The median of three of our higher-energy boundaries stood for a polycrystal. Each was taken in its easiest direction, though a real polycrystal needs the harder ones too."], "members": [{"member": "Σ3 (111)[1-10] symmetric tilt boundary", "r²SCAN": -0.57, "PBEsol": -0.58, "RPBE": -0.56}, {"member": "Σ11 (113)[1-10] symmetric tilt boundary", "r²SCAN": -1.41, "PBEsol": -1.53, "RPBE": -1.38}, {"member": "Σ3 (112)[1-10] symmetric tilt boundary", "r²SCAN": -1.17, "PBEsol": -1.29, "RPBE": -1.2}, {"member": "Σ9 (221)[1-10] symmetric tilt boundary", "r²SCAN": -1.63, "PBEsol": -1.9, "RPBE": -1.47}, {"member": "Σ5 (001) twist boundary", "r²SCAN": -1.67, "PBEsol": -1.91, "RPBE": -1.6}, {"member": "Σ7 (321)[-111] symmetric tilt boundary", "r²SCAN": -1.58, "PBEsol": -1.83, "RPBE": -1.61}, {"member": "Σ9 (114)[1-10] symmetric tilt boundary", "r²SCAN": -1.57, "PBEsol": -1.68, "RPBE": -1.52}, {"member": "Σ5 (210)[001] symmetric tilt boundary", "r²SCAN": -1.57, "PBEsol": -1.81, "RPBE": -1.48}, {"member": "Σ5 (310)[001] symmetric tilt boundary", "r²SCAN": -1.98, "PBEsol": -2.28, "RPBE": -1.87}], "agreement": {"margin": 0.05, "all methods": {"on_each_member's_sign": {"agree": 9, "disagree": 0}, "on_each_pair's_order": {"agree": 28, "disagree": 1, "too_close_to_tell": 7}}, "PBEsol against r²SCAN": {"on_each_member's_sign": {"agree": 9, "disagree": 0}, "on_each_pair's_order": {"agree": 31, "disagree": 0, "too_close_to_tell": 5}, "mean_difference": -0.184, "mean_absolute_difference_as_percent_of_the_mean_size": 12.6, "mean_absolute_difference_in_changes_between_members_as_percent_of_their_mean_size": 26.6}, "RPBE against r²SCAN": {"on_each_member's_sign": {"agree": 9, "disagree": 0}, "on_each_pair's_order": {"agree": 28, "disagree": 0, "too_close_to_tell": 8}, "mean_difference": 0.0511, "mean_absolute_difference_as_percent_of_the_mean_size": 4.4, "mean_absolute_difference_in_changes_between_members_as_percent_of_their_mean_size": 18.2}}}, {"quantity": "activation energy of that mover's dilute flux in the easiest direction less the perfect crystal's, in eV (with the segregation energy counted)", "methods_and_checks": ["r²SCAN forms and saddles in the DFT code, from a learned potential's search, with the other methods as single points on those structures, scaled to their own lattices. They're at 0 K, with one defect in a small periodic cell. Each activation energy counts from the lowest state in its own cell, so a boundary that binds the mover can have a higher one than the crystal and still carry more. H, B, C, N and O were made to travel only as interstitials. This sort missed its lab check, of activation energies in metals. Differences between guests in one metal were off by 0.41 eV, or 148% of their measured size. Differences between metals' self-diffusion were off by 0.50 eV, or 54% of their measured size. Most guests' measurements are of the triple product, which includes segregation, and were compared with the route's top over the guest in the perfect crystal. The median of three of our higher-energy boundaries stood for a polycrystal. Each was taken in its easiest direction, though a real polycrystal needs the harder ones too."], "members": [{"member": "Σ3 (111)[1-10] symmetric tilt boundary", "r²SCAN": -0.77, "PBEsol": -0.78, "RPBE": -0.75}, {"member": "Σ11 (113)[1-10] symmetric tilt boundary", "r²SCAN": -1.65, "PBEsol": -1.79, "RPBE": -1.61}, {"member": "Σ3 (112)[1-10] symmetric tilt boundary", "r²SCAN": -1.33, "PBEsol": -1.43, "RPBE": -1.34}, {"member": "Σ9 (221)[1-10] symmetric tilt boundary", "r²SCAN": -1.79, "PBEsol": -2.1, "RPBE": -1.65}, {"member": "Σ5 (001) twist boundary", "r²SCAN": -1.99, "PBEsol": -2.26, "RPBE": -1.97}, {"member": "Σ7 (321)[-111] symmetric tilt boundary", "r²SCAN": -1.71, "PBEsol": -2.03, "RPBE": -1.77}, {"member": "Σ9 (114)[1-10] symmetric tilt boundary", "r²SCAN": -2.04, "PBEsol": -2.21, "RPBE": -1.99}, {"member": "Σ5 (210)[001] symmetric tilt boundary", "r²SCAN": -1.93, "PBEsol": -2.25, "RPBE": -1.83}, {"member": "Σ5 (310)[001] symmetric tilt boundary", "r²SCAN": -2.29, "PBEsol": -2.64, "RPBE": -2.24}], "agreement": {"margin": 0.05, "all methods": {"on_each_member's_sign": {"agree": 9, "disagree": 0}, "on_each_pair's_order": {"agree": 31, "disagree": 1, "too_close_to_tell": 4}}, "PBEsol against r²SCAN": {"on_each_member's_sign": {"agree": 9, "disagree": 0}, "on_each_pair's_order": {"agree": 33, "disagree": 0, "too_close_to_tell": 3}, "mean_difference": -0.221, "mean_absolute_difference_as_percent_of_the_mean_size": 12.8, "mean_absolute_difference_in_changes_between_members_as_percent_of_their_mean_size": 27.7}, "RPBE against r²SCAN": {"on_each_member's_sign": {"agree": 9, "disagree": 0}, "on_each_pair's_order": {"agree": 33, "disagree": 1, "too_close_to_tell": 2}, "mean_difference": 0.0389, "mean_absolute_difference_as_percent_of_the_mean_size": 3.2, "mean_absolute_difference_in_changes_between_members_as_percent_of_their_mean_size": 13.4}}}]}